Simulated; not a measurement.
{"material": "Pnma GeS(100) on R3m InGaZnO₄(11-20)", "family": "junctions of semiconductors and insulators", "design": {"substrate": "InGaZnO4", "film": "GeS", "fit": 1}, "method": "One abrupt interface between two stoichiometric slabs in vacuum, at 0 K, with the film strained to the substrate. Indices are on the axes of each space group's standard setting. Each crystal was relaxed beforehand in r²SCAN+rVV10 in VASP. The learned potential PET-MAD ranked its faces and endings, and with D3 chose the arrangement, and but for magnetic metals and some other magnets set the film's thinning and inner displacements and each slab's far face, which DFT holds as they are. r²SCAN+rVV10 in our DFT code (PAW, 480 eV, dipole correction) relaxed up to 6 Å on each side of the interface, and the same atoms of each slab alone, for up to three pairs of endings. The values are those of the pair with the highest work of separation less the cost of its two cuts, which is the potential's less what the bare slabs gain in DFT. Band edges are those of the unstrained bulk crystals in HSE06, plus any spin–orbit shift from r²SCAN in VASP, lined up by the atoms' potentials in each slab's middle, and followed to the interface along any field there.", "check_against_measurements": {"summary": "The valence offsets were compared with published measurements on 103 pairs, whatever face was measured, and the conduction offsets on 40, many of them derived from measured gaps. They were 0.91 and 0.93 eV off (root mean square). Half of the valence offsets were within 0.38 eV, but 19 missed by over 1 eV, and the worst by 3.9 eV. Sorted afterwards, those with a face that is said to be made neutral by a partly filled plane, or with a warning of a field, did no better than predicting no change, and those with a gap of over 6 eV were about 1.2 eV off. The work and the dipole are unchecked. About a fifth of the library was added after this comparison: most of its magnets, ordered alloys and semimetals, every crystal of over 24 atoms, and those with Pr, Nd or a noble gas.", "properties": {"valence offset": {"bar": "missed, with a mean error in a change of 0.92 eV, against a bar of 0.35 and 1.76 for predicting no change", "least_change_taken_as_resolved": "0.95 eV"}, "conduction offset": {"bar": "missed, with a mean error in a change of 0.70 eV, against a bar of 0.35 and 1.42 for predicting no change", "least_change_taken_as_resolved": "0.95 eV"}}}, "known_limit": "Our DFT code often warns that a k-mesh, which is shifted off Γ, lacks the crystal's symmetry. For 107 bulk crystals with that warning, the HSE06 gaps were within 0.1 eV of VASP's. Its effect on the slabs is untested.", "warnings": ["InGaZnO₄ is a small ordered cell, which stands for a crystal whose mixed atoms are usually disordered. Its gap and band edges may differ from a random one's by a few tenths of an eV.", "Nothing tests how far the two crystals would react in time, or whether this interface could be grown. Other faces, endings or oxygen contents can give very different values."], "caution": "Some of these results are doubtful; see the notes after them.", "substrate": {"formula": "InGaZnO4", "space_group": "R3m", "lattice_lengths_A": [3.31, 3.31, 25.721], "face": "(11-20)", "cells_in_the_ending": 1, "outer_planes_before_relaxing": "InGaZnO₄, InGaZnO₄ at 1.7 Å", "on_the_relaxed_bare_face": "each element's outermost atom lies at a depth of 0.0 Å for O, 0.3 Å for In, 0.3 Å for Ga and 0.4 Å for Zn", "hse06_gap_eV": 2.99, "r2scan_rvv10_gap_without_spin_orbit_coupling_eV": 1.71, "spin_orbit_coupling_included": true, "bare_ionisation_energy_eV": 7.15, "bare_electron_affinity_eV": 4.16}, "film": {"formula": "GeS", "space_group": "Pnma", "lattice_lengths_A": [10.519, 3.602, 4.409], "face": "(100)", "cells_in_the_ending": 1, "outer_planes_before_relaxing": "GeS, GeS at 2.5 Å", "on_the_relaxed_bare_face": "each element's outermost atom lies at a depth of 0.0 Å for Ge and 0.3 Å for S", "note": "The lattice lengths are the unstrained crystal's, and the bare levels the strained film's.", "hse06_gap_eV": 1.69, "r2scan_rvv10_gap_without_spin_orbit_coupling_eV": 1.3, "spin_orbit_coupling_included": true, "bare_ionisation_energy_eV": 5.21, "bare_electron_affinity_eV": 3.52}, "fit": "6 cells of GeS(100) on 2 of InGaZnO₄(11-20), with [01-1] along [1-100], in 98.3 Å² and 274 atoms; the film is strained by +3.0% and +0.1% in the plane and −0.6% along its normal", "values": {"valence_offset_eV": 2.03, "conduction_offset_eV": 0.73, "work_of_separation_J_per_m2": 0.69, "shortest_distance_across_A": 1.92, "interface_dipole_eV": 0.09, "alignment": "staggered (type II), with the lower conduction edge in InGaZnO₄ and the higher valence edge in GeS"}, "standard_errors": {}, "definitions": {"valence_offset_eV": "The film's valence edge less the substrate's.", "conduction_offset_eV": "The film's conduction edge less the substrate's.", "work_of_separation_J_per_m2": "The energy to part the interface into two relaxed slabs, with the film still strained.", "shortest_distance_across_A": "The shortest distance between an atom of the substrate and one of the film.", "interface_dipole_eV": "How far joining raises the film's levels against the substrate's, from where a common vacuum level puts them."}, "search": ["the learned potential PET-MAD, with D3's dispersion, relaxed 32 placings, and has a work of separation of 0.69 J/m² for this one", "InGaZnO₄ ends, before relaxing and in one cell of its face, in InGaZnO₄, InGaZnO₄ at 1.7 Å", "GeS ends, before relaxing and in one cell of its face, in GeS, GeS at 2.5 Å"], "other_endings": [], "bonding": "shortest distance across 1.92 Å (Ge–O, the film's atom first); contacts within 1.17 times their covalent radii and 0.7 Å of both atoms' shortest: Ge–O 4.1 per nm² at 1.92–2.08 Å, S–Zn 1.0 per nm² at 2.38 Å, S–In 1.0 per nm² at 2.53 Å, Ge–Ga 1.0 per nm² at 2.59 Å, Ge–Zn 1.0 per nm² at 2.71 Å, Ge–In 1.0 per nm² at 2.79 Å", "structure": {"cell_A": [[5.733, 0.0, 0.0], [-1.911, 17.147, 0.0], [0.0, 0.0, 56.0]], "symbols": "Zn In Ga O O O O Zn In Ga O O O O Zn In Ga O O O O Zn In Ga O O O O Zn In Ga O O O O Zn In Ga O O O O Zn In Ga O O O O Zn In Ga O O O O Zn In Ga O O O O Zn In Ga O O O O Zn In Ga O O O O Zn In Ga O O O O Zn In Ga O O O O Zn In Ga O O O O Zn In Ga O O O O Zn In Ga O O O O Zn In Ga O O O O Zn In Ga O O O O Zn In Ga O O O O Zn In Ga O O O O Zn In Ga O O O O Zn In Ga O O O O Ge S S Ge Ge S S Ge Ge S S Ge Ge S S Ge Ge S S Ge Ge S S Ge Ge S S Ge Ge S S Ge Ge S S Ge Ge S S Ge Ge S S Ge Ge S S Ge Ge S S Ge Ge S S Ge Ge S S Ge Ge S S Ge Ge S S Ge Ge S S Ge Ge S S Ge Ge S S Ge Ge S S Ge Ge S S Ge Ge S S Ge Ge S S Ge Ge S S Ge Ge S S Ge Ge S S Ge Ge S S Ge Ge S S Ge Ge S S Ge", "substrate_atoms": 154, "positions_from_the_learned_potential_A": [[0.37, 0.28, 6.98], [1.93, 3.44, 6.87], [3.63, 6.02, 6.88], [1.78, 5.73, 6.75], [3.84, 7.83, 6.64], [3.89, 4.18, 6.61], [0.31, 2.14, 6.72], [1.01, 17.14, 8.26], [4.8, 3.05, 8.28], [0.92, 6.09, 8.36], [4.77, 6.1, 8.42], [1.03, 8.07, 8.25], [0.88, 4.14, 8.59], [2.91, 2.0, 8.28], [-1.89, 17.13, 10.03], [1.91, 2.96, 10.04], [3.82, 6.05, 10.04], [1.92, 6.18, 10.02], [3.87, 8.07, 9.97], [3.79, 4.1, 10.0], [-0.02, 1.94, 10.01], [2.87, 0.01, 11.67], [4.78, 3.03, 11.67], [0.96, 6.06, 11.67], [4.78, 6.07, 11.67], [0.96, 8.02, 11.67], [0.96, 4.11, 11.67], [2.87, 1.97, 11.67], [-0.0, 0.01, 13.32], [1.91, 3.03, 13.32], [3.82, 6.06, 13.32], [1.91, 6.07, 13.32], [3.82, 8.02, 13.32], [3.82, 4.11, 13.32], [0.0, 1.97, 13.32], [2.87, 0.01, 14.98], [4.78, 3.03, 14.98], [0.96, 6.06, 14.98], [4.78, 6.07, 14.98], [0.96, 8.02, 14.98], [0.96, 4.11, 14.98], [2.87, 1.97, 14.98], [-0.0, 0.01, 16.63], [1.91, 3.03, 16.63], [3.82, 6.06, 16.63], [1.91, 6.07, 16.63], [3.82, 8.02, 16.63], [3.82, 4.11, 16.63], [0.0, 1.97, 16.63], [2.87, 0.01, 18.29], [4.78, 3.03, 18.29], [0.96, 6.06, 18.29], [4.78, 6.07, 18.29], [0.96, 8.02, 18.29], [0.96, 4.11, 18.29], [2.87, 1.97, 18.29], [-1.9, 17.12, 19.91], [1.91, 3.0, 19.89], [3.82, 6.05, 19.93], [1.92, 6.09, 19.92], [3.83, 8.04, 19.95], [3.8, 4.08, 19.93], [-0.01, 1.92, 19.9], [2.89, 0.03, 21.63], [4.78, 2.98, 21.51], [0.95, 6.01, 21.56], [4.79, 6.04, 21.56], [0.98, 7.98, 21.63], [0.88, 4.04, 21.43], [2.85, 2.03, 21.69], [0.02, 0.05, 23.27], [1.97, 3.4, 23.15], [3.76, 6.07, 23.2], [1.97, 5.61, 23.08], [3.8, 7.94, 23.17], [4.14, 4.11, 23.32], [0.04, 2.05, 23.28], [2.28, 8.85, 6.98], [3.85, 12.01, 6.87], [-0.19, 14.59, 6.88], [3.69, 14.31, 6.75], [0.01, 16.41, 6.64], [0.07, 12.75, 6.61], [2.22, 10.71, 6.72], [-0.9, 8.57, 8.26], [0.98, 11.62, 8.28], [2.83, 14.66, 8.36], [0.95, 14.67, 8.42], [2.94, 16.64, 8.25], [2.79, 12.71, 8.59], [-0.91, 10.57, 8.28], [1.93, 8.55, 10.03], [3.82, 11.54, 10.04], [-0.01, 14.63, 10.04], [3.83, 14.75, 10.02], [0.05, 16.65, 9.97], [-0.03, 12.67, 10.0], [1.89, 10.51, 10.01], [-0.96, 8.58, 11.67], [0.96, 11.61, 11.67], [2.87, 14.63, 11.67], [0.96, 14.65, 11.67], [2.87, 16.6, 11.67], [2.87, 12.68, 11.67], [-0.96, 10.55, 11.67], [1.91, 8.58, 13.32], [3.82, 11.61, 13.32], [0.0, 14.63, 13.32], [3.82, 14.65, 13.32], [0.0, 16.6, 13.32], [0.0, 12.68, 13.32], [1.91, 10.55, 13.32], [-0.96, 8.58, 14.98], [0.96, 11.61, 14.98], [2.87, 14.63, 14.98], [0.96, 14.65, 14.98], [2.87, 16.6, 14.98], [2.87, 12.68, 14.98], [-0.96, 10.55, 14.98], [1.91, 8.58, 16.63], [3.82, 11.61, 16.63], [-0.0, 14.63, 16.63], [3.82, 14.65, 16.63], [0.0, 16.6, 16.63], [-0.0, 12.68, 16.63], [1.91, 10.55, 16.63], [-0.96, 8.58, 18.29], [0.96, 11.61, 18.29], [2.87, 14.63, 18.29], [0.96, 14.65, 18.29], [2.87, 16.6, 18.29], [2.87, 12.68, 18.29], [-0.96, 10.55, 18.29], [1.92, 8.58, 19.91], [3.84, 11.61, 19.94], [0.01, 14.63, 19.93], [3.82, 14.7, 19.95], [0.03, 16.63, 19.98], [0.01, 12.69, 19.97], [1.93, 10.56, 19.97], [-0.93, 8.55, 21.6], [1.0, 11.65, 21.65], [2.85, 14.68, 21.6], [0.95, 14.73, 21.6], [2.9, 16.69, 21.63], [2.92, 12.74, 21.62], [-0.89, 10.54, 21.62], [2.09, 8.72, 23.0], [3.89, 11.59, 23.22], [-0.09, 14.6, 23.21], [3.76, 14.8, 23.26], [0.11, 16.55, 23.4], [-0.04, 12.76, 23.18], [2.08, 10.59, 23.17], [4.17, 8.88, 49.39], [0.81, 8.44, 49.08], [3.69, 8.45, 47.07], [3.55, 6.03, 46.76], [-0.67, 9.64, 44.08], [4.92, 7.22, 43.78], [2.07, 7.21, 41.73], [4.43, 6.77, 41.43], [4.24, 8.99, 38.85], [0.87, 8.56, 38.55], [3.73, 8.56, 36.51], [3.59, 6.14, 36.21], [-0.67, 9.64, 33.63], [4.92, 7.22, 33.33], [2.07, 7.21, 31.28], [4.43, 6.77, 30.98], [4.33, 9.03, 28.4], [0.99, 8.59, 28.08], [3.88, 8.67, 26.09], [4.13, 6.36, 25.72], [1.94, 11.73, 49.39], [4.32, 11.3, 49.08], [1.46, 11.31, 47.07], [1.32, 8.88, 46.76], [2.83, 12.5, 44.08], [2.69, 10.08, 43.78], [-0.16, 10.07, 41.73], [2.2, 9.63, 41.43], [2.01, 11.85, 38.85], [4.37, 11.42, 38.55], [1.5, 11.42, 36.51], [1.36, 9.0, 36.21], [2.83, 12.5, 33.63], [2.69, 10.08, 33.33], [-0.16, 10.07, 31.28], [2.2, 9.63, 30.98], [1.94, 11.96, 28.41], [4.33, 11.46, 28.03], [1.46, 11.4, 26.06], [1.43, 8.94, 25.78], [-0.29, 14.59, 49.39], [2.09, 14.15, 49.08], [-0.77, 14.17, 47.07], [-0.91, 11.74, 46.76], [0.6, 15.36, 44.08], [0.47, 12.94, 43.78], [3.34, 12.93, 41.73], [-0.03, 12.49, 41.43], [-0.22, 14.71, 38.85], [2.14, 14.27, 38.55], [-0.73, 14.28, 36.51], [-0.86, 11.85, 36.21], [0.6, 15.36, 33.63], [0.47, 12.94, 33.33], [3.34, 12.93, 31.28], [-0.03, 12.49, 30.98], [-0.11, 14.79, 28.47], [2.13, 14.27, 28.04], [-0.63, 14.22, 25.89], [-0.77, 11.87, 25.79], [5.13, 0.3, 49.39], [-0.14, 17.01, 49.08], [2.73, 17.02, 47.07], [2.6, 14.6, 46.76], [0.28, 1.07, 44.08], [3.97, 15.79, 43.78], [1.11, 15.79, 41.73], [3.47, 15.35, 41.43], [5.19, 0.42, 38.85], [-0.09, 17.13, 38.55], [2.77, 17.14, 36.51], [2.64, 14.71, 36.21], [0.28, 1.07, 33.63], [3.97, 15.79, 33.33], [1.11, 15.79, 31.28], [3.47, 15.35, 30.98], [5.34, 0.36, 28.35], [0.0, 17.13, 28.18], [2.91, 16.83, 25.46], [2.88, 14.51, 25.04], [2.9, 3.16, 49.39], [5.27, 2.72, 49.08], [2.41, 2.73, 47.07], [2.28, 0.31, 46.76], [3.79, 3.93, 44.08], [3.65, 1.5, 43.78], [0.79, 1.5, 41.73], [3.15, 1.06, 41.43], [2.96, 3.28, 38.85], [5.33, 2.84, 38.55], [2.45, 2.85, 36.51], [2.32, 0.42, 36.21], [3.79, 3.93, 33.63], [3.65, 1.5, 33.33], [0.79, 1.5, 31.28], [3.15, 1.06, 30.98], [3.13, 3.09, 27.98], [5.37, 2.64, 27.94], [2.72, 2.4, 25.36], [0.46, 17.1, 25.33], [0.67, 6.02, 49.39], [3.04, 5.58, 49.08], [0.18, 5.59, 47.07], [0.05, 3.17, 46.76], [1.56, 6.79, 44.08], [1.42, 4.36, 43.78], [4.3, 4.35, 41.73], [0.92, 3.92, 41.43], [0.73, 6.14, 38.85], [3.1, 5.7, 38.55], [0.22, 5.7, 36.51], [0.09, 3.28, 36.21], [1.56, 6.79, 33.63], [1.42, 4.36, 33.33], [4.3, 4.35, 31.28], [0.92, 3.92, 30.98], [0.99, 6.09, 28.16], [3.39, 5.59, 27.82], [0.63, 6.0, 25.89], [5.03, 3.14, 24.71]], "relaxed_positions_A": [[0.37, 0.28, 6.98], [1.93, 3.44, 6.87], [3.63, 6.02, 6.88], [1.78, 5.73, 6.75], [3.84, 7.83, 6.64], [3.89, 4.18, 6.61], [0.31, 2.14, 6.72], [1.01, 17.14, 8.26], [4.8, 3.05, 8.28], [0.92, 6.09, 8.36], [4.77, 6.1, 8.42], [1.03, 8.07, 8.25], [0.88, 4.14, 8.59], [2.91, 2.0, 8.28], [-1.89, 17.13, 10.03], [1.91, 2.96, 10.04], [3.82, 6.05, 10.04], [1.92, 6.18, 10.02], [3.87, 8.07, 9.97], [3.79, 4.1, 10.0], [-0.02, 1.94, 10.01], [2.87, 0.01, 11.67], [4.78, 3.03, 11.67], [0.96, 6.06, 11.67], [4.78, 6.07, 11.67], [0.96, 8.02, 11.67], [0.96, 4.11, 11.67], [2.87, 1.97, 11.67], [0.0, 0.01, 13.32], [1.91, 3.03, 13.32], [3.82, 6.06, 13.32], [1.91, 6.07, 13.32], [3.82, 8.02, 13.32], [3.82, 4.11, 13.32], [0.0, 1.97, 13.32], [2.87, 0.01, 14.98], [4.78, 3.03, 14.98], [0.96, 6.06, 14.98], [4.78, 6.07, 14.98], [0.96, 8.02, 14.98], [0.96, 4.11, 14.98], [2.87, 1.97, 14.98], [0.0, 0.01, 16.63], [1.91, 3.03, 16.63], [3.82, 6.06, 16.63], [1.91, 6.07, 16.63], [3.82, 8.02, 16.63], [3.82, 4.11, 16.63], [0.0, 1.97, 16.63], [2.87, 0.01, 18.29], [4.78, 3.03, 18.29], [0.96, 6.06, 18.29], [4.78, 6.07, 18.29], [0.96, 8.02, 18.29], [0.96, 4.11, 18.29], [2.87, 1.97, 18.29], [-1.9, 17.12, 19.93], [1.9, 2.99, 19.9], [3.81, 6.06, 19.94], [1.91, 6.09, 19.92], [3.82, 8.03, 19.93], [3.79, 4.09, 19.92], [-0.01, 1.92, 19.89], [2.88, 0.03, 21.64], [4.77, 2.97, 21.52], [0.93, 6.01, 21.57], [4.77, 6.04, 21.56], [0.96, 7.98, 21.64], [0.87, 4.04, 21.42], [2.84, 2.02, 21.67], [0.0, 0.04, 23.28], [1.94, 3.38, 23.16], [3.73, 6.06, 23.22], [1.94, 5.61, 23.08], [3.75, 7.92, 23.16], [4.11, 4.11, 23.29], [0.02, 2.05, 23.27], [2.28, 8.85, 6.98], [3.85, 12.01, 6.87], [-0.19, 14.59, 6.88], [3.69, 14.31, 6.75], [0.01, 16.41, 6.64], [0.07, 12.75, 6.61], [2.22, 10.71, 6.72], [-0.9, 8.57, 8.26], [0.98, 11.62, 8.28], [2.83, 14.66, 8.36], [0.95, 14.67, 8.42], [2.94, 16.64, 8.25], [2.79, 12.71, 8.59], [-0.91, 10.57, 8.28], [1.93, 8.55, 10.03], [3.82, 11.54, 10.04], [-0.01, 14.63, 10.04], [3.83, 14.75, 10.02], [0.05, 16.65, 9.97], [-0.03, 12.67, 10.0], [1.89, 10.51, 10.01], [-0.96, 8.58, 11.67], [0.96, 11.61, 11.67], [2.87, 14.63, 11.67], [0.96, 14.65, 11.67], [2.87, 16.6, 11.67], [2.87, 12.68, 11.67], [-0.96, 10.55, 11.67], [1.91, 8.58, 13.32], [3.82, 11.61, 13.32], [0.0, 14.63, 13.32], [3.82, 14.65, 13.32], [0.0, 16.6, 13.32], [0.0, 12.68, 13.32], [1.91, 10.55, 13.32], [-0.96, 8.58, 14.98], [0.96, 11.61, 14.98], [2.87, 14.63, 14.98], [0.96, 14.65, 14.98], [2.87, 16.6, 14.98], [2.87, 12.68, 14.98], [-0.96, 10.55, 14.98], [1.91, 8.58, 16.63], [3.82, 11.61, 16.63], [0.0, 14.63, 16.63], [3.82, 14.65, 16.63], [0.0, 16.6, 16.63], [0.0, 12.68, 16.63], [1.91, 10.55, 16.63], [-0.96, 8.58, 18.29], [0.96, 11.61, 18.29], [2.87, 14.63, 18.29], [0.96, 14.65, 18.29], [2.87, 16.6, 18.29], [2.87, 12.68, 18.29], [-0.96, 10.55, 18.29], [1.91, 8.58, 19.95], [3.84, 11.59, 19.95], [0.0, 14.63, 19.94], [3.82, 14.71, 19.94], [0.03, 16.62, 19.96], [0.0, 12.69, 19.95], [1.92, 10.56, 19.94], [-0.96, 8.55, 21.62], [1.0, 11.64, 21.64], [2.84, 14.67, 21.59], [0.95, 14.73, 21.59], [2.89, 16.68, 21.62], [2.91, 12.73, 21.6], [-0.89, 10.53, 21.61], [2.01, 8.68, 23.11], [3.88, 11.59, 23.22], [-0.1, 14.6, 23.22], [3.75, 14.78, 23.23], [0.08, 16.55, 23.36], [-0.04, 12.76, 23.15], [2.09, 10.57, 23.11], [4.22, 8.84, 49.3], [0.85, 8.4, 48.99], [3.73, 8.42, 46.97], [3.59, 5.99, 46.67], [-0.63, 9.61, 43.99], [4.97, 7.19, 43.69], [2.11, 7.18, 41.64], [4.47, 6.74, 41.34], [4.28, 8.96, 38.76], [0.91, 8.52, 38.46], [3.77, 8.53, 36.42], [3.64, 6.1, 36.12], [-0.63, 9.61, 33.54], [4.97, 7.19, 33.24], [2.11, 7.18, 31.19], [4.47, 6.74, 30.89], [4.38, 9.03, 28.43], [1.04, 8.6, 28.06], [3.91, 8.66, 26.1], [4.18, 6.34, 25.75], [1.99, 11.7, 49.3], [4.36, 11.26, 48.99], [1.5, 11.27, 46.97], [1.36, 8.85, 46.67], [2.88, 12.47, 43.99], [2.74, 10.04, 43.69], [-0.12, 10.04, 41.64], [2.24, 9.6, 41.34], [2.05, 11.82, 38.76], [4.41, 11.38, 38.46], [1.54, 11.39, 36.42], [1.41, 8.96, 36.12], [2.88, 12.47, 33.54], [2.74, 10.04, 33.24], [-0.12, 10.04, 31.19], [2.24, 9.6, 30.89], [2.0, 11.95, 28.4], [4.38, 11.46, 28.0], [1.51, 11.36, 26.04], [1.51, 8.94, 25.77], [-0.24, 14.56, 49.3], [2.13, 14.12, 48.99], [-0.73, 14.13, 46.97], [-0.87, 11.71, 46.67], [0.65, 15.32, 43.99], [0.51, 12.9, 43.69], [3.38, 12.89, 41.64], [0.01, 12.46, 41.34], [-0.18, 14.68, 38.76], [2.18, 14.24, 38.46], [-0.69, 14.24, 36.42], [-0.82, 11.82, 36.12], [0.65, 15.32, 33.54], [0.51, 12.9, 33.24], [3.38, 12.89, 31.19], [0.01, 12.46, 30.89], [-0.02, 14.8, 28.47], [2.2, 14.26, 27.98], [-0.6, 14.2, 25.86], [-0.72, 11.86, 25.76], [5.17, 0.27, 49.3], [-0.1, 16.98, 48.99], [2.77, 16.99, 46.97], [2.64, 14.56, 46.67], [0.33, 1.04, 43.99], [4.01, 15.76, 43.69], [1.15, 15.75, 41.64], [3.51, 15.31, 41.34], [5.24, 0.39, 38.76], [-0.05, 17.1, 38.46], [2.81, 17.1, 36.42], [2.68, 14.68, 36.12], [0.33, 1.04, 33.54], [4.01, 15.76, 33.24], [1.15, 15.75, 31.19], [3.51, 15.31, 30.89], [5.48, 0.42, 28.48], [0.1, 17.15, 28.15], [2.89, 16.82, 25.44], [2.89, 14.5, 25.04], [2.94, 3.13, 49.3], [5.31, 2.69, 48.99], [2.45, 2.7, 46.97], [2.32, 0.28, 46.67], [3.83, 3.89, 43.99], [3.69, 1.47, 43.69], [0.83, 1.46, 41.64], [3.2, 1.02, 41.34], [3.01, 3.24, 38.76], [5.37, 2.81, 38.46], [2.5, 2.81, 36.42], [2.36, 0.39, 36.12], [3.83, 3.89, 33.54], [3.69, 1.47, 33.24], [0.83, 1.46, 31.19], [3.2, 1.02, 30.89], [3.26, 3.11, 28.14], [5.49, 2.68, 27.92], [2.73, 2.38, 25.34], [0.45, 17.1, 25.34], [0.71, 5.98, 49.3], [3.08, 5.55, 48.99], [0.22, 5.56, 46.97], [0.09, 3.13, 46.67], [1.6, 6.75, 43.99], [1.46, 4.33, 43.69], [4.34, 4.32, 41.64], [0.97, 3.88, 41.34], [0.78, 6.1, 38.76], [3.14, 5.67, 38.46], [0.27, 5.67, 36.42], [0.13, 3.25, 36.12], [1.6, 6.75, 33.54], [1.46, 4.33, 33.24], [4.34, 4.32, 31.19], [0.97, 3.88, 30.89], [1.01, 6.09, 28.19], [3.42, 5.6, 27.85], [0.67, 5.98, 25.91], [4.99, 3.14, 24.7]], "largest_force_eV_per_A": 0.052}, "notes_on_the_results": {"warnings": ["The joined cell has rearranged, moving an atom of Ge in GeS by 1.3 Å, and another search could end elsewhere.", "The crystals have begun to react or mix, and the values include that. These atoms have lost at least half of their shortest bonds to their own crystal, and are bonded to the other: 1 Ge of GeS (from S to O)."]}, "run_times": ["structure search with the learned potential PET-MAD and D3 (274 atoms): 620 s on 16 vCPUs (Intel Xeon).", "r²SCAN+rVV10 potentials and edges of a bulk crystal in our DFT code, 2 runs (7 to 8 atoms): 6 to 7 s each on 16 vCPUs (AMD EPYC, Intel Xeon).", "HSE06 band edges of a bulk crystal in our DFT code, 2 runs (7 to 8 atoms): 6 to 10 s each on 16 vCPUs (AMD EPYC).", "r²SCAN+rVV10 relaxation of a slab in our DFT code (274 atoms): 1,539 s on 60 vCPUs (Intel Xeon).", "r²SCAN+rVV10 single point of a slab in our DFT code (274 atoms): 392 s on 60 vCPUs (Intel Xeon).", "r²SCAN+rVV10 relaxation of a slab in our DFT code, 2 runs (120 to 154 atoms): 339 to 370 s each on 16 vCPUs (Intel Xeon).", "r²SCAN+rVV10 single point of a slab in our DFT code, 2 runs (120 to 154 atoms): 61 to 178 s each on 16 vCPUs (AMD EPYC, Intel Xeon)."]}